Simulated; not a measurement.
{"series": "Thermal ALD from MoH2Cp2 and SiH3CH3", "what_changes": "the film or its face", "about": "These values are gathered from the members' own records, and the series may have further members that aren't given here. A pair of members is compared in the methods that have both. The methods disagree on it if two put it in opposite orders, each by more than any stated margin, and it's otherwise too close to tell if one is within that margin. Signs are counted likewise. A percentage is null where the mean size is within the margin. Agreement between methods doesn't show that they're right.", "quantities": [{"quantity": "the lowest temperature at which the precursor by itself goes on depositing its metal, or a carbide, nitride, oxide or phosphide of it, in K", "methods_and_checks": ["Our own mean-field simulations of thermal ALD on one face of the film, every 25 °C from 50 to 650 °C, with rate constants from plane-wave DFT: rev-vdW-DF2's structures and vibrations, and each functional's single points. Doses are 10 Pa of the precursor for 2 s and 100 Pa of each co-reactant for 10 s. optB88-vdW is close kin to rev-vdW-DF2, and RPBE has no dispersion, which can give a molecule a false barrier to landing. The model has only the film's own surface and buries free carbon only where a quantity says so, so it can miss the decomposition that ends a real window. It assumes that by-products never return, so that an uphill cycle can run, that a dose of Si or B limits itself, and that just one layer of a compound film can react in a cycle, and mixes freely. It also assumes that H and a co-reactant's own species don't crowd the precursor's, though in DFT's layers they do. Many windows rest on that, so a note gives rev-vdW-DF2's value with shared crowding where it differs. Each cycle has its own list of steps, whose choice can change a carbon-bearing precursor's growth hundreds of times, and decide whether there is any. A full layer can jam, since a step's products need their whole size in it, which can give a false lack of growth. Growth can be very sensitive to those sizes: making one residue 7% smaller cut one cycle's a hundredfold, and giving fragments that differ only in H their own sizes, in place of one, moved some onsets by over 200 K, in several functionals alike. Growth counts as the film's where it's near its composition, the precursor doesn't go on depositing with its residues, and no one foreign solid stays favoured, with over one atom a nm² of its foreign elements on the face, through all the doses (in unlimited growth, the precursor's) of the last cycle, or of most of the last ones where they swing. One usually is after some dose, so a real film may be impure. Growth doesn't count as self-limited where a longer dose of the precursor, or of a co-reactant with Al or Zn, was found to raise the deposit steeply, to several layers. All four functionals put every checked deposition from a halide, a carbonyl or RuO4 too far uphill, by about half of its enthalpy's mean size, so a lack of growth, or etching, may be false even where they agree. This model missed our pass mark against published processes (70% of each outcome right, and temperatures within 50 K, better than guessing their median and 75% in order). So did an earlier version, whose cases guided its changes. It ran at its own doses, on flat faces, and is fitted to no case, but wasn't built blind to any. Growth counted, self-limited or not, at any temperature that the paper tried, unless one foreign solid stayed favoured. The figures are rev-vdW-DF2's. Its new cases are too few for a pass. Of 6 processes that grew the metal, it grew it in 3, but all of those are just old cases with one more dose. In 6 that grew an oxide or a nitride, it grew no metal, but nothing else either. For 7 precursors, its temperatures of decomposition were a mean 219 K from the published ones (42% of the absolute temperature; +162 K with its sign), or 120 K (23%; +40 K) if their carbon can become graphite, against 85 K for guessing their median. Many of the published ones are only upper bounds, and one is disputed. On the old cases, which are no test of the changes, it grew the metal in 19 of the 24 that did (RPBE in 4, and rev-vdW-DF2 in 2 if every adsorbate crowds every other), and wrongly in 3 of the 11 that didn't. It was off by 78 K (16%; +58 K) in 18 lowest reported temperatures of growth, against 47 K for guessing, and by 267 K (50%; +255 K) in 8 of decomposition, or 126 K (24%; +37 K) with graphite, against 86 K. Temperatures outside 50 to 650 °C count as those ends, and without graphite 9 of the 15 precursors didn't decompose below 650 °C. Most of the processes that grew the metal burn the ligands of Ru, Rh or Ir, and none confirms the model's growth from a chloride, or of a silicide or an aluminide. The model also missed our pass mark on published processes for Co, Cu, Ni, Pt, W and four nitrides, with no silicide or aluminide among them. They were listed beforehand, but the model was then changed after runs on closely related cycles, and a few weren't calculated. In rev-vdW-DF2 it grew the metal in 13 of 15 that did (7 if every adsorbate crowds every other, and 4 in RPBE), though two of those were only a Cu precursor's own decomposition. The count stayed at 13 until more of nitrogen's steps were added, which made it 14, but that came after these results had been seen, so the gain is no test. It grew the metal in just 2 of 12 more that had been set aside as poorer tests. It grew a conducting nitride in 2 of 10 that did, and only from 450 °C. Of 28 that gave an oxide, another nitride or nothing, it wrongly grew the conductor in 11 (4 with that crowding), and nothing in 14. With O₂ or O₃ as the only co-reactant, all 12 processes of Co, Cu, Ni and W really gave oxides, but it gave the metal in 7. It was off by a mean 122 K (23% of the absolute temperature; +89 K with its sign) in 11 lowest reported temperatures of growth, most of all on the nitrides, against 79 K for guessing their median. In 11 temperatures of decomposition, many only bounds and none on Cu or Ni, it was off by 264 K (51%; +264 K), or 135 K (26%; +84 K) with graphite, against 66 K. Those figures count as 650 °C the 2 that didn't grow below that, and the 7 that didn't decompose (1 with graphite)."], "members": [{"member": "Mo₃Si(110)", "note": "No temperature can be given in rev-vdW-DF2, r²SCAN+rVV10 and RPBE. With shared crowding, 773 K. Any metal from the precursor by itself grows at this compound face's rates, though it would soon cover the face, so such growth may be false. The precursor's carbon has no sink in the model's main runs, so any that stays shuts the face, and limits the growth by assumption. A lack of deposition by the precursor alone, or a window's upper end, is therefore no sign that it's stable. In the other limit, if its carbon can also become graphite with no barrier, which may be too easy, the precursor alone first goes on depositing at 500 °C in rev-vdW-DF2. Only bare C atoms and chains become graphite, so any other fragments can jam the face, and delay that by over 100 K.", "optB88-vdW": 873.0}, {"member": "Mo₅Si₃(110)", "note": "No temperature can be given in rev-vdW-DF2, r²SCAN+rVV10, optB88-vdW and RPBE. The precursor's carbon has no sink in the model's main runs, so any that stays shuts the face, and limits the growth by assumption. A lack of deposition by the precursor alone, or a window's upper end, is therefore no sign that it's stable. In the other limit, if its carbon can also become graphite with no barrier, which may be too easy, the precursor alone first goes on depositing at 625 °C in rev-vdW-DF2. Only bare C atoms and chains become graphite, so any other fragments can jam the face, and delay that by over 100 K."}, {"member": "hexagonal MoSi₂(10-11)", "note": "No temperature can be given in r²SCAN+rVV10 and RPBE. With shared crowding, 748 K. Any metal from the precursor by itself grows at this compound face's rates, though it would soon cover the face, so such growth may be false. The precursor's carbon has no sink in the model's main runs, so any that stays shuts the face, and limits the growth by assumption. A lack of deposition by the precursor alone, or a window's upper end, is therefore no sign that it's stable. In the other limit, if its carbon can also become graphite with no barrier, which may be too easy, the precursor alone first goes on depositing at 450 °C in rev-vdW-DF2. Only bare C atoms and chains become graphite, so any other fragments can jam the face, and delay that by over 100 K. Near or below the simulated amounts of Mo(Cp)*, DFT's layers rebuild the face or react, so their saturation is unsure, and a real face may go on reacting."}, {"member": "tetragonal MoSi₂(110)", "note": "No temperature can be given in rev-vdW-DF2, r²SCAN+rVV10, optB88-vdW and RPBE. As the precursor lands, a ligand already lets go of much of its hold on the metal, so its binding includes that, and its first barriers aren't those of the whole molecule. Whether a search finds such a form is partly chance, and can make similar precursors' binding differ by over 2 eV. The precursor's carbon has no sink in the model's main runs, so any that stays shuts the face, and limits the growth by assumption. A lack of deposition by the precursor alone, or a window's upper end, is therefore no sign that it's stable. In the other limit, if its carbon can also become graphite with no barrier, which may be too easy, the precursor alone first goes on depositing at 575 °C in rev-vdW-DF2. Only bare C atoms and chains become graphite, so any other fragments can jam the face, and delay that by over 100 K."}, {"member": "tetragonal MoSi₂(112)", "note": "No temperature can be given in rev-vdW-DF2, r²SCAN+rVV10 and RPBE. Any metal from the precursor by itself grows at this compound face's rates, though it would soon cover the face, so such growth may be false. The precursor's carbon has no sink in the model's main runs, so any that stays shuts the face, and limits the growth by assumption. A lack of deposition by the precursor alone, or a window's upper end, is therefore no sign that it's stable. In the other limit, if its carbon can also become graphite with no barrier, which may be too easy, the precursor alone still stops up to 650 °C in rev-vdW-DF2. Other residues, or fragments that don't reach bare C, can still shut the face, so that is no sign of stability either.", "optB88-vdW": 898.0}]}, {"quantity": "the lowest temperature at which one dose of the precursor by itself leaves a C atom a nm² in broken ligands, in K", "methods_and_checks": ["Our own mean-field simulations of thermal ALD on one face of the film, every 25 °C from 50 to 650 °C, with rate constants from plane-wave DFT: rev-vdW-DF2's structures and vibrations, and each functional's single points. Doses are 10 Pa of the precursor for 2 s and 100 Pa of each co-reactant for 10 s. optB88-vdW is close kin to rev-vdW-DF2, and RPBE has no dispersion, which can give a molecule a false barrier to landing. The model has only the film's own surface and buries free carbon only where a quantity says so, so it can miss the decomposition that ends a real window. It assumes that by-products never return, so that an uphill cycle can run, that a dose of Si or B limits itself, and that just one layer of a compound film can react in a cycle, and mixes freely. It also assumes that H and a co-reactant's own species don't crowd the precursor's, though in DFT's layers they do. Many windows rest on that, so a note gives rev-vdW-DF2's value with shared crowding where it differs. Each cycle has its own list of steps, whose choice can change a carbon-bearing precursor's growth hundreds of times, and decide whether there is any. A full layer can jam, since a step's products need their whole size in it, which can give a false lack of growth. Growth can be very sensitive to those sizes: making one residue 7% smaller cut one cycle's a hundredfold, and giving fragments that differ only in H their own sizes, in place of one, moved some onsets by over 200 K, in several functionals alike. Growth counts as the film's where it's near its composition, the precursor doesn't go on depositing with its residues, and no one foreign solid stays favoured, with over one atom a nm² of its foreign elements on the face, through all the doses (in unlimited growth, the precursor's) of the last cycle, or of most of the last ones where they swing. One usually is after some dose, so a real film may be impure. Growth doesn't count as self-limited where a longer dose of the precursor, or of a co-reactant with Al or Zn, was found to raise the deposit steeply, to several layers. All four functionals put every checked deposition from a halide, a carbonyl or RuO4 too far uphill, by about half of its enthalpy's mean size, so a lack of growth, or etching, may be false even where they agree. This model missed our pass mark against published processes (70% of each outcome right, and temperatures within 50 K, better than guessing their median and 75% in order). So did an earlier version, whose cases guided its changes. It ran at its own doses, on flat faces, and is fitted to no case, but wasn't built blind to any. Growth counted, self-limited or not, at any temperature that the paper tried, unless one foreign solid stayed favoured. The figures are rev-vdW-DF2's. Its new cases are too few for a pass. Of 6 processes that grew the metal, it grew it in 3, but all of those are just old cases with one more dose. In 6 that grew an oxide or a nitride, it grew no metal, but nothing else either. For 7 precursors, its temperatures of decomposition were a mean 219 K from the published ones (42% of the absolute temperature; +162 K with its sign), or 120 K (23%; +40 K) if their carbon can become graphite, against 85 K for guessing their median. Many of the published ones are only upper bounds, and one is disputed. On the old cases, which are no test of the changes, it grew the metal in 19 of the 24 that did (RPBE in 4, and rev-vdW-DF2 in 2 if every adsorbate crowds every other), and wrongly in 3 of the 11 that didn't. It was off by 78 K (16%; +58 K) in 18 lowest reported temperatures of growth, against 47 K for guessing, and by 267 K (50%; +255 K) in 8 of decomposition, or 126 K (24%; +37 K) with graphite, against 86 K. Temperatures outside 50 to 650 °C count as those ends, and without graphite 9 of the 15 precursors didn't decompose below 650 °C. Most of the processes that grew the metal burn the ligands of Ru, Rh or Ir, and none confirms the model's growth from a chloride, or of a silicide or an aluminide. The model also missed our pass mark on published processes for Co, Cu, Ni, Pt, W and four nitrides, with no silicide or aluminide among them. They were listed beforehand, but the model was then changed after runs on closely related cycles, and a few weren't calculated. In rev-vdW-DF2 it grew the metal in 13 of 15 that did (7 if every adsorbate crowds every other, and 4 in RPBE), though two of those were only a Cu precursor's own decomposition. The count stayed at 13 until more of nitrogen's steps were added, which made it 14, but that came after these results had been seen, so the gain is no test. It grew the metal in just 2 of 12 more that had been set aside as poorer tests. It grew a conducting nitride in 2 of 10 that did, and only from 450 °C. Of 28 that gave an oxide, another nitride or nothing, it wrongly grew the conductor in 11 (4 with that crowding), and nothing in 14. With O₂ or O₃ as the only co-reactant, all 12 processes of Co, Cu, Ni and W really gave oxides, but it gave the metal in 7. It was off by a mean 122 K (23% of the absolute temperature; +89 K with its sign) in 11 lowest reported temperatures of growth, most of all on the nitrides, against 79 K for guessing their median. In 11 temperatures of decomposition, many only bounds and none on Cu or Ni, it was off by 264 K (51%; +264 K), or 135 K (26%; +84 K) with graphite, against 66 K. Those figures count as 650 °C the 2 that didn't grow below that, and the 7 that didn't decompose (1 with graphite)."], "members": [{"member": "Mo₃Si(110)", "note": "Perhaps lower in rev-vdW-DF2, r²SCAN+rVV10 and optB88-vdW. Any metal from the precursor by itself grows at this compound face's rates, though it would soon cover the face, so such growth may be false. The precursor's carbon has no sink in the model's main runs, so any that stays shuts the face, and limits the growth by assumption. A lack of deposition by the precursor alone, or a window's upper end, is therefore no sign that it's stable. In the other limit, if its carbon can also become graphite with no barrier, which may be too easy, the precursor alone first goes on depositing at 500 °C in rev-vdW-DF2. Only bare C atoms and chains become graphite, so any other fragments can jam the face, and delay that by over 100 K.", "rev-vdW-DF2": 323.0, "r²SCAN+rVV10": 323.0, "optB88-vdW": 323.0, "RPBE": 923.0}, {"member": "Mo₅Si₃(110)", "note": "Perhaps lower in rev-vdW-DF2, r²SCAN+rVV10 and optB88-vdW. The precursor's carbon has no sink in the model's main runs, so any that stays shuts the face, and limits the growth by assumption. A lack of deposition by the precursor alone, or a window's upper end, is therefore no sign that it's stable. In the other limit, if its carbon can also become graphite with no barrier, which may be too easy, the precursor alone first goes on depositing at 625 °C in rev-vdW-DF2. Only bare C atoms and chains become graphite, so any other fragments can jam the face, and delay that by over 100 K.", "rev-vdW-DF2": 323.0, "r²SCAN+rVV10": 323.0, "optB88-vdW": 323.0, "RPBE": 773.0}, {"member": "hexagonal MoSi₂(10-11)", "note": "None up to 923 K in RPBE. Perhaps lower in rev-vdW-DF2, r²SCAN+rVV10 and optB88-vdW. With shared crowding, 448 K. Any metal from the precursor by itself grows at this compound face's rates, though it would soon cover the face, so such growth may be false. The precursor's carbon has no sink in the model's main runs, so any that stays shuts the face, and limits the growth by assumption. A lack of deposition by the precursor alone, or a window's upper end, is therefore no sign that it's stable. In the other limit, if its carbon can also become graphite with no barrier, which may be too easy, the precursor alone first goes on depositing at 450 °C in rev-vdW-DF2. Only bare C atoms and chains become graphite, so any other fragments can jam the face, and delay that by over 100 K. Near or below the simulated amounts of Mo(Cp)*, DFT's layers rebuild the face or react, so their saturation is unsure, and a real face may go on reacting.", "rev-vdW-DF2": 323.0, "r²SCAN+rVV10": 323.0, "optB88-vdW": 323.0}, {"member": "tetragonal MoSi₂(110)", "note": "Perhaps lower in rev-vdW-DF2, r²SCAN+rVV10, optB88-vdW and RPBE. As the precursor lands, a ligand already lets go of much of its hold on the metal, so its binding includes that, and its first barriers aren't those of the whole molecule. Whether a search finds such a form is partly chance, and can make similar precursors' binding differ by over 2 eV. The precursor's carbon has no sink in the model's main runs, so any that stays shuts the face, and limits the growth by assumption. A lack of deposition by the precursor alone, or a window's upper end, is therefore no sign that it's stable. In the other limit, if its carbon can also become graphite with no barrier, which may be too easy, the precursor alone first goes on depositing at 575 °C in rev-vdW-DF2. Only bare C atoms and chains become graphite, so any other fragments can jam the face, and delay that by over 100 K.", "rev-vdW-DF2": 323.0, "r²SCAN+rVV10": 323.0, "optB88-vdW": 323.0, "RPBE": 323.0}, {"member": "tetragonal MoSi₂(112)", "note": "None up to 923 K in RPBE. Perhaps lower in rev-vdW-DF2, r²SCAN+rVV10 and optB88-vdW. With shared crowding, 673 K. Any metal from the precursor by itself grows at this compound face's rates, though it would soon cover the face, so such growth may be false. The precursor's carbon has no sink in the model's main runs, so any that stays shuts the face, and limits the growth by assumption. A lack of deposition by the precursor alone, or a window's upper end, is therefore no sign that it's stable. In the other limit, if its carbon can also become graphite with no barrier, which may be too easy, the precursor alone still stops up to 650 °C in rev-vdW-DF2. Other residues, or fragments that don't reach bare C, can still shut the face, so that is no sign of stability either.", "rev-vdW-DF2": 323.0, "r²SCAN+rVV10": 323.0, "optB88-vdW": 323.0}], "agreement": {"margin": 25.0, "all methods but RPBE": {"on_each_member's_sign": {"agree": 5, "disagree": 0}, "on_each_pair's_order": {"agree": 0, "disagree": 0, "too_close_to_tell": 10}}, "all methods": {"on_each_member's_sign": {"agree": 5, "disagree": 0}, "on_each_pair's_order": {"agree": 0, "disagree": 0, "too_close_to_tell": 10}}, "r²SCAN+rVV10 against rev-vdW-DF2": {"on_each_member's_sign": {"agree": 5, "disagree": 0}, "on_each_pair's_order": {"agree": 0, "disagree": 0, "too_close_to_tell": 10}, "mean_difference": 0.0, "mean_absolute_difference_as_percent_of_the_mean_size": 0.0, "mean_absolute_difference_in_changes_between_members_as_percent_of_their_mean_size": null}, "optB88-vdW against rev-vdW-DF2": {"on_each_member's_sign": {"agree": 5, "disagree": 0}, "on_each_pair's_order": {"agree": 0, "disagree": 0, "too_close_to_tell": 10}, "mean_difference": 0.0, "mean_absolute_difference_as_percent_of_the_mean_size": 0.0, "mean_absolute_difference_in_changes_between_members_as_percent_of_their_mean_size": null}, "RPBE against rev-vdW-DF2": {"on_each_member's_sign": {"agree": 3, "disagree": 0}, "on_each_pair's_order": {"agree": 0, "disagree": 0, "too_close_to_tell": 3}, "mean_difference": 350.0, "mean_absolute_difference_as_percent_of_the_mean_size": 108.4, "mean_absolute_difference_in_changes_between_members_as_percent_of_their_mean_size": null}}}, {"quantity": "the lowest temperature at which the precursor by itself goes on depositing if its carbon can also become graphite with no barrier, in K", "methods_and_checks": ["Our own mean-field simulations of thermal ALD on one face of the film, every 25 °C from 50 to 650 °C, with rate constants from plane-wave DFT: rev-vdW-DF2's structures and vibrations, and each functional's single points. Doses are 10 Pa of the precursor for 2 s and 100 Pa of each co-reactant for 10 s. optB88-vdW is close kin to rev-vdW-DF2, and RPBE has no dispersion, which can give a molecule a false barrier to landing. The model has only the film's own surface and buries free carbon only where a quantity says so, so it can miss the decomposition that ends a real window. It assumes that by-products never return, so that an uphill cycle can run, that a dose of Si or B limits itself, and that just one layer of a compound film can react in a cycle, and mixes freely. It also assumes that H and a co-reactant's own species don't crowd the precursor's, though in DFT's layers they do. Many windows rest on that, so a note gives rev-vdW-DF2's value with shared crowding where it differs. Each cycle has its own list of steps, whose choice can change a carbon-bearing precursor's growth hundreds of times, and decide whether there is any. A full layer can jam, since a step's products need their whole size in it, which can give a false lack of growth. Growth can be very sensitive to those sizes: making one residue 7% smaller cut one cycle's a hundredfold, and giving fragments that differ only in H their own sizes, in place of one, moved some onsets by over 200 K, in several functionals alike. Growth counts as the film's where it's near its composition, the precursor doesn't go on depositing with its residues, and no one foreign solid stays favoured, with over one atom a nm² of its foreign elements on the face, through all the doses (in unlimited growth, the precursor's) of the last cycle, or of most of the last ones where they swing. One usually is after some dose, so a real film may be impure. Growth doesn't count as self-limited where a longer dose of the precursor, or of a co-reactant with Al or Zn, was found to raise the deposit steeply, to several layers. All four functionals put every checked deposition from a halide, a carbonyl or RuO4 too far uphill, by about half of its enthalpy's mean size, so a lack of growth, or etching, may be false even where they agree. This model missed our pass mark against published processes (70% of each outcome right, and temperatures within 50 K, better than guessing their median and 75% in order). So did an earlier version, whose cases guided its changes. It ran at its own doses, on flat faces, and is fitted to no case, but wasn't built blind to any. Growth counted, self-limited or not, at any temperature that the paper tried, unless one foreign solid stayed favoured. The figures are rev-vdW-DF2's. Its new cases are too few for a pass. Of 6 processes that grew the metal, it grew it in 3, but all of those are just old cases with one more dose. In 6 that grew an oxide or a nitride, it grew no metal, but nothing else either. For 7 precursors, its temperatures of decomposition were a mean 219 K from the published ones (42% of the absolute temperature; +162 K with its sign), or 120 K (23%; +40 K) if their carbon can become graphite, against 85 K for guessing their median. Many of the published ones are only upper bounds, and one is disputed. On the old cases, which are no test of the changes, it grew the metal in 19 of the 24 that did (RPBE in 4, and rev-vdW-DF2 in 2 if every adsorbate crowds every other), and wrongly in 3 of the 11 that didn't. It was off by 78 K (16%; +58 K) in 18 lowest reported temperatures of growth, against 47 K for guessing, and by 267 K (50%; +255 K) in 8 of decomposition, or 126 K (24%; +37 K) with graphite, against 86 K. Temperatures outside 50 to 650 °C count as those ends, and without graphite 9 of the 15 precursors didn't decompose below 650 °C. Most of the processes that grew the metal burn the ligands of Ru, Rh or Ir, and none confirms the model's growth from a chloride, or of a silicide or an aluminide. The model also missed our pass mark on published processes for Co, Cu, Ni, Pt, W and four nitrides, with no silicide or aluminide among them. They were listed beforehand, but the model was then changed after runs on closely related cycles, and a few weren't calculated. In rev-vdW-DF2 it grew the metal in 13 of 15 that did (7 if every adsorbate crowds every other, and 4 in RPBE), though two of those were only a Cu precursor's own decomposition. The count stayed at 13 until more of nitrogen's steps were added, which made it 14, but that came after these results had been seen, so the gain is no test. It grew the metal in just 2 of 12 more that had been set aside as poorer tests. It grew a conducting nitride in 2 of 10 that did, and only from 450 °C. Of 28 that gave an oxide, another nitride or nothing, it wrongly grew the conductor in 11 (4 with that crowding), and nothing in 14. With O₂ or O₃ as the only co-reactant, all 12 processes of Co, Cu, Ni and W really gave oxides, but it gave the metal in 7. It was off by a mean 122 K (23% of the absolute temperature; +89 K with its sign) in 11 lowest reported temperatures of growth, most of all on the nitrides, against 79 K for guessing their median. In 11 temperatures of decomposition, many only bounds and none on Cu or Ni, it was off by 264 K (51%; +264 K), or 135 K (26%; +84 K) with graphite, against 66 K. Those figures count as 650 °C the 2 that didn't grow below that, and the 7 that didn't decompose (1 with graphite)."], "members": [{"member": "Mo₃Si(110)", "note": "Any metal from the precursor by itself grows at this compound face's rates, though it would soon cover the face, so such growth may be false. The precursor's carbon has no sink in the model's main runs, so any that stays shuts the face, and limits the growth by assumption. A lack of deposition by the precursor alone, or a window's upper end, is therefore no sign that it's stable. In the other limit, if its carbon can also become graphite with no barrier, which may be too easy, the precursor alone first goes on depositing at 500 °C in rev-vdW-DF2. Only bare C atoms and chains become graphite, so any other fragments can jam the face, and delay that by over 100 K.", "rev-vdW-DF2": 773.0, "r²SCAN+rVV10": 848.0, "optB88-vdW": 748.0, "RPBE": 923.0}, {"member": "Mo₅Si₃(110)", "note": "No temperature can be given in r²SCAN+rVV10 and RPBE. The precursor's carbon has no sink in the model's main runs, so any that stays shuts the face, and limits the growth by assumption. A lack of deposition by the precursor alone, or a window's upper end, is therefore no sign that it's stable. In the other limit, if its carbon can also become graphite with no barrier, which may be too easy, the precursor alone first goes on depositing at 625 °C in rev-vdW-DF2. Only bare C atoms and chains become graphite, so any other fragments can jam the face, and delay that by over 100 K.", "rev-vdW-DF2": 898.0, "optB88-vdW": 848.0}, {"member": "hexagonal MoSi₂(10-11)", "note": "No temperature can be given in RPBE. Any metal from the precursor by itself grows at this compound face's rates, though it would soon cover the face, so such growth may be false. The precursor's carbon has no sink in the model's main runs, so any that stays shuts the face, and limits the growth by assumption. A lack of deposition by the precursor alone, or a window's upper end, is therefore no sign that it's stable. In the other limit, if its carbon can also become graphite with no barrier, which may be too easy, the precursor alone first goes on depositing at 450 °C in rev-vdW-DF2. Only bare C atoms and chains become graphite, so any other fragments can jam the face, and delay that by over 100 K. Near or below the simulated amounts of Mo(Cp)*, DFT's layers rebuild the face or react, so their saturation is unsure, and a real face may go on reacting.", "rev-vdW-DF2": 723.0, "optB88-vdW": 698.0}, {"member": "tetragonal MoSi₂(110)", "note": "No temperature can be given in r²SCAN+rVV10. As the precursor lands, a ligand already lets go of much of its hold on the metal, so its binding includes that, and its first barriers aren't those of the whole molecule. Whether a search finds such a form is partly chance, and can make similar precursors' binding differ by over 2 eV. The precursor's carbon has no sink in the model's main runs, so any that stays shuts the face, and limits the growth by assumption. A lack of deposition by the precursor alone, or a window's upper end, is therefore no sign that it's stable. In the other limit, if its carbon can also become graphite with no barrier, which may be too easy, the precursor alone first goes on depositing at 575 °C in rev-vdW-DF2. Only bare C atoms and chains become graphite, so any other fragments can jam the face, and delay that by over 100 K.", "rev-vdW-DF2": 848.0, "optB88-vdW": 873.0}, {"member": "tetragonal MoSi₂(112)", "note": "No temperature can be given in rev-vdW-DF2, r²SCAN+rVV10, optB88-vdW and RPBE. Any metal from the precursor by itself grows at this compound face's rates, though it would soon cover the face, so such growth may be false. The precursor's carbon has no sink in the model's main runs, so any that stays shuts the face, and limits the growth by assumption. A lack of deposition by the precursor alone, or a window's upper end, is therefore no sign that it's stable. In the other limit, if its carbon can also become graphite with no barrier, which may be too easy, the precursor alone still stops up to 650 °C in rev-vdW-DF2. Other residues, or fragments that don't reach bare C, can still shut the face, so that is no sign of stability either."}]}, {"quantity": "the width of the film's window of self-limited growth up to 400 °C, in K (25 for each temperature in it)", "methods_and_checks": ["Our own mean-field simulations of thermal ALD on one face of the film, every 25 °C from 50 to 650 °C, with rate constants from plane-wave DFT: rev-vdW-DF2's structures and vibrations, and each functional's single points. Doses are 10 Pa of the precursor for 2 s and 100 Pa of each co-reactant for 10 s. optB88-vdW is close kin to rev-vdW-DF2, and RPBE has no dispersion, which can give a molecule a false barrier to landing. The model has only the film's own surface and buries free carbon only where a quantity says so, so it can miss the decomposition that ends a real window. It assumes that by-products never return, so that an uphill cycle can run, that a dose of Si or B limits itself, and that just one layer of a compound film can react in a cycle, and mixes freely. It also assumes that H and a co-reactant's own species don't crowd the precursor's, though in DFT's layers they do. Many windows rest on that, so a note gives rev-vdW-DF2's value with shared crowding where it differs. Each cycle has its own list of steps, whose choice can change a carbon-bearing precursor's growth hundreds of times, and decide whether there is any. A full layer can jam, since a step's products need their whole size in it, which can give a false lack of growth. Growth can be very sensitive to those sizes: making one residue 7% smaller cut one cycle's a hundredfold, and giving fragments that differ only in H their own sizes, in place of one, moved some onsets by over 200 K, in several functionals alike. Growth counts as the film's where it's near its composition, the precursor doesn't go on depositing with its residues, and no one foreign solid stays favoured, with over one atom a nm² of its foreign elements on the face, through all the doses (in unlimited growth, the precursor's) of the last cycle, or of most of the last ones where they swing. One usually is after some dose, so a real film may be impure. Growth doesn't count as self-limited where a longer dose of the precursor, or of a co-reactant with Al or Zn, was found to raise the deposit steeply, to several layers. All four functionals put every checked deposition from a halide, a carbonyl or RuO4 too far uphill, by about half of its enthalpy's mean size, so a lack of growth, or etching, may be false even where they agree. This model missed our pass mark against published processes (70% of each outcome right, and temperatures within 50 K, better than guessing their median and 75% in order). So did an earlier version, whose cases guided its changes. It ran at its own doses, on flat faces, and is fitted to no case, but wasn't built blind to any. Growth counted, self-limited or not, at any temperature that the paper tried, unless one foreign solid stayed favoured. The figures are rev-vdW-DF2's. Its new cases are too few for a pass. Of 6 processes that grew the metal, it grew it in 3, but all of those are just old cases with one more dose. In 6 that grew an oxide or a nitride, it grew no metal, but nothing else either. For 7 precursors, its temperatures of decomposition were a mean 219 K from the published ones (42% of the absolute temperature; +162 K with its sign), or 120 K (23%; +40 K) if their carbon can become graphite, against 85 K for guessing their median. Many of the published ones are only upper bounds, and one is disputed. On the old cases, which are no test of the changes, it grew the metal in 19 of the 24 that did (RPBE in 4, and rev-vdW-DF2 in 2 if every adsorbate crowds every other), and wrongly in 3 of the 11 that didn't. It was off by 78 K (16%; +58 K) in 18 lowest reported temperatures of growth, against 47 K for guessing, and by 267 K (50%; +255 K) in 8 of decomposition, or 126 K (24%; +37 K) with graphite, against 86 K. Temperatures outside 50 to 650 °C count as those ends, and without graphite 9 of the 15 precursors didn't decompose below 650 °C. Most of the processes that grew the metal burn the ligands of Ru, Rh or Ir, and none confirms the model's growth from a chloride, or of a silicide or an aluminide. The model also missed our pass mark on published processes for Co, Cu, Ni, Pt, W and four nitrides, with no silicide or aluminide among them. They were listed beforehand, but the model was then changed after runs on closely related cycles, and a few weren't calculated. In rev-vdW-DF2 it grew the metal in 13 of 15 that did (7 if every adsorbate crowds every other, and 4 in RPBE), though two of those were only a Cu precursor's own decomposition. The count stayed at 13 until more of nitrogen's steps were added, which made it 14, but that came after these results had been seen, so the gain is no test. It grew the metal in just 2 of 12 more that had been set aside as poorer tests. It grew a conducting nitride in 2 of 10 that did, and only from 450 °C. Of 28 that gave an oxide, another nitride or nothing, it wrongly grew the conductor in 11 (4 with that crowding), and nothing in 14. With O₂ or O₃ as the only co-reactant, all 12 processes of Co, Cu, Ni and W really gave oxides, but it gave the metal in 7. It was off by a mean 122 K (23% of the absolute temperature; +89 K with its sign) in 11 lowest reported temperatures of growth, most of all on the nitrides, against 79 K for guessing their median. In 11 temperatures of decomposition, many only bounds and none on Cu or Ni, it was off by 264 K (51%; +264 K), or 135 K (26%; +84 K) with graphite, against 66 K. Those figures count as 650 °C the 2 that didn't grow below that, and the 7 that didn't decompose (1 with graphite)."], "members": [{"member": "Mo₃Si(110)", "note": "Any metal from the precursor by itself grows at this compound face's rates, though it would soon cover the face, so such growth may be false. The precursor's carbon has no sink in the model's main runs, so any that stays shuts the face, and limits the growth by assumption. A lack of deposition by the precursor alone, or a window's upper end, is therefore no sign that it's stable. In the other limit, if its carbon can also become graphite with no barrier, which may be too easy, the precursor alone first goes on depositing at 500 °C in rev-vdW-DF2. Only bare C atoms and chains become graphite, so any other fragments can jam the face, and delay that by over 100 K.", "rev-vdW-DF2": 0.0, "r²SCAN+rVV10": 0.0, "optB88-vdW": 0.0, "RPBE": 0.0}, {"member": "Mo₅Si₃(110)", "note": "The precursor's carbon has no sink in the model's main runs, so any that stays shuts the face, and limits the growth by assumption. A lack of deposition by the precursor alone, or a window's upper end, is therefore no sign that it's stable. In the other limit, if its carbon can also become graphite with no barrier, which may be too easy, the precursor alone first goes on depositing at 625 °C in rev-vdW-DF2. Only bare C atoms and chains become graphite, so any other fragments can jam the face, and delay that by over 100 K.", "rev-vdW-DF2": 0.0, "r²SCAN+rVV10": 0.0, "optB88-vdW": 0.0, "RPBE": 0.0}, {"member": "hexagonal MoSi₂(10-11)", "note": "Any metal from the precursor by itself grows at this compound face's rates, though it would soon cover the face, so such growth may be false. The precursor's carbon has no sink in the model's main runs, so any that stays shuts the face, and limits the growth by assumption. A lack of deposition by the precursor alone, or a window's upper end, is therefore no sign that it's stable. In the other limit, if its carbon can also become graphite with no barrier, which may be too easy, the precursor alone first goes on depositing at 450 °C in rev-vdW-DF2. Only bare C atoms and chains become graphite, so any other fragments can jam the face, and delay that by over 100 K. Near or below the simulated amounts of Mo(Cp)*, DFT's layers rebuild the face or react, so their saturation is unsure, and a real face may go on reacting.", "rev-vdW-DF2": 0.0, "r²SCAN+rVV10": 0.0, "optB88-vdW": 0.0, "RPBE": 0.0}, {"member": "tetragonal MoSi₂(110)", "note": "As the precursor lands, a ligand already lets go of much of its hold on the metal, so its binding includes that, and its first barriers aren't those of the whole molecule. Whether a search finds such a form is partly chance, and can make similar precursors' binding differ by over 2 eV. The precursor's carbon has no sink in the model's main runs, so any that stays shuts the face, and limits the growth by assumption. A lack of deposition by the precursor alone, or a window's upper end, is therefore no sign that it's stable. In the other limit, if its carbon can also become graphite with no barrier, which may be too easy, the precursor alone first goes on depositing at 575 °C in rev-vdW-DF2. Only bare C atoms and chains become graphite, so any other fragments can jam the face, and delay that by over 100 K.", "rev-vdW-DF2": 0.0, "r²SCAN+rVV10": 0.0, "optB88-vdW": 0.0, "RPBE": 0.0}, {"member": "tetragonal MoSi₂(112)", "note": "Any metal from the precursor by itself grows at this compound face's rates, though it would soon cover the face, so such growth may be false. The precursor's carbon has no sink in the model's main runs, so any that stays shuts the face, and limits the growth by assumption. A lack of deposition by the precursor alone, or a window's upper end, is therefore no sign that it's stable. In the other limit, if its carbon can also become graphite with no barrier, which may be too easy, the precursor alone still stops up to 650 °C in rev-vdW-DF2. Other residues, or fragments that don't reach bare C, can still shut the face, so that is no sign of stability either. Near or below the simulated amounts of Si*, DFT's layers rebuild the face or react, so their saturation is unsure, and a real face may go on reacting.", "rev-vdW-DF2": 0.0, "r²SCAN+rVV10": 0.0, "optB88-vdW": 0.0, "RPBE": 0.0}], "agreement": {"margin": 25.0, "all methods but RPBE": {"on_each_member's_sign": {"agree": 0, "disagree": 0, "too_close_to_tell": 5}, "on_each_pair's_order": {"agree": 0, "disagree": 0, "too_close_to_tell": 10}}, "all methods": {"on_each_member's_sign": {"agree": 0, "disagree": 0, "too_close_to_tell": 5}, "on_each_pair's_order": {"agree": 0, "disagree": 0, "too_close_to_tell": 10}}, "r²SCAN+rVV10 against rev-vdW-DF2": {"on_each_member's_sign": {"agree": 0, "disagree": 0, "too_close_to_tell": 5}, "on_each_pair's_order": {"agree": 0, "disagree": 0, "too_close_to_tell": 10}, "mean_difference": 0.0, "mean_absolute_difference_as_percent_of_the_mean_size": null, "mean_absolute_difference_in_changes_between_members_as_percent_of_their_mean_size": null}, "optB88-vdW against rev-vdW-DF2": {"on_each_member's_sign": {"agree": 0, "disagree": 0, "too_close_to_tell": 5}, "on_each_pair's_order": {"agree": 0, "disagree": 0, "too_close_to_tell": 10}, "mean_difference": 0.0, "mean_absolute_difference_as_percent_of_the_mean_size": null, "mean_absolute_difference_in_changes_between_members_as_percent_of_their_mean_size": null}, "RPBE against rev-vdW-DF2": {"on_each_member's_sign": {"agree": 0, "disagree": 0, "too_close_to_tell": 5}, "on_each_pair's_order": {"agree": 0, "disagree": 0, "too_close_to_tell": 10}, "mean_difference": 0.0, "mean_absolute_difference_as_percent_of_the_mean_size": null, "mean_absolute_difference_in_changes_between_members_as_percent_of_their_mean_size": null}}}]}